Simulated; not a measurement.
{"formula": "LaCu2InGe", "space_group": "P4/nmm", "property": "orbital make-up of the electronic states", "method": {"name": "r²SCAN, with Löwdin's projections of the states", "program": "our DFT code", "known_error": "In our tests on 61 crystals, our DFT code and VASP agreed within 0.05 eV on a centre and 1 point on a share nine times in ten, but another choice of orbitals often changes a share by 10 to 60% of itself, and typically moves a centre by 0.1 eV, or by 0.3 for an early metal's d and 0.7 for a metal's p."}, "notes": ["Our DFT code projects the states on free atoms' orbitals, made orthogonal by Löwdin's method, and our own script averages over energy, so counts and shares are approximate.", "A shell's centre is the mean energy of the middle 80% of its filled states, over all its element's atoms, and its marks are the means around their 10% and 90% points. Its count includes its share of the bonds, so a formally empty shell has one too.", "Energies are from the Fermi level, and states are counted down to −12 eV, or −17 for La 5d, In 5s, In 5p, Ge 4s and Ge 4p. A shell may have gaps between its marks, so its centre is a mean and needn't be a level. Weight in a distant band can pull a mark far out, and the centre too.", "Densities of states are of both spins, and are converged to about 5%, except beside narrow peaks and in dips. Those at the Fermi level are averaged over about 0.1 eV, so beside a steep edge they take in its tail.", "The rest of the states lies in shells that aren't named, such as most elements' outer s, or in no orbital, as between the atoms. Most metals' empty p shells aren't projected on, so their neighbours' counts and shares take in part of that weight.", "The d shell of La is wide enough to take in part of the neighbours' states, so its weight in the filled states and at the Fermi level can be too high.", "The f shell of La is empty in the free atom, so its count is mixed in from other states, and its weight in the filled states and at the Fermi level depends much on the projection.", "These states are calculated without spin–orbit coupling, which would split In 5p."], "values": {"filled_shells": {"La 5d": {"electrons_per_atom": 2.2, "centre_eV": -2.27, "lower_mark_eV": -7.0, "upper_mark_eV": -0.3}, "La 4f": {"electrons_per_atom": 0.2, "centre_eV": -1.75, "lower_mark_eV": -4.6, "upper_mark_eV": -0.2}, "Cu 3d": {"electrons_per_atom": 9.7, "centre_eV": -3.18, "lower_mark_eV": -3.9, "upper_mark_eV": -2.3}, "In 5s": {"electrons_per_atom": 1.1, "centre_eV": -5.69, "lower_mark_eV": -8.5, "upper_mark_eV": -1.7}, "In 5p": {"electrons_per_atom": 2.3, "centre_eV": -2.76, "lower_mark_eV": -7.0, "upper_mark_eV": -0.4}, "Ge 4s": {"electrons_per_atom": 1.4, "centre_eV": -8.73, "lower_mark_eV": -9.8, "upper_mark_eV": -3.9}, "Ge 4p": {"electrons_per_atom": 3.3, "centre_eV": -2.72, "lower_mark_eV": -4.9, "upper_mark_eV": -0.6}}, "states_at_the_fermi_level_per_eV_per_atom": 0.38, "mean_states_per_eV_per_atom_in_ranges_from_the_fermi_level": {"−1.5 to 0 eV": 0.57, "−0.3 to 0 eV": 0.44, "0 to 0.3 eV": 0.33, "0 to 1.5 eV": 0.27}, "shares_at_the_fermi_level_percent": {"La 5d": 34, "Ge 4p": 19, "In 5p": 19, "Cu 3d": 13, "La 4f": 4, "In 5s": 2, "Ge 4s": 1, "the rest": 8}, "states_at_the_fermi_level_per_eV_per_atom_of_its_element": {"La 5d": 0.64, "La 4f": 0.079, "Cu 3d": 0.12, "In 5s": 0.036, "In 5p": 0.36, "Ge 4s": 0.021, "Ge 4p": 0.36}}, "structure": {"origin_choice": 2, "cell": {"a": 4.297, "c": 10.6}, "sites": [["La", "2c", 0.25, 0.25, 0.224], ["Cu", "2a", 0.75, 0.25, 0], ["Cu", "2c", 0.25, 0.25, 0.6529], ["In", "2b", 0.75, 0.25, 0.5], ["Ge", "2c", 0.25, 0.25, 0.8787]], "relaxed_in": "r²SCAN", "starting_structure": "a guess, made by putting other elements into a known structure and scaling its cell"}, "ground_state": {"method": "r²SCAN", "program": "our DFT code", "energy_above_hull_meV_per_atom": 0, "magnetic_order": "none"}, "notes_on_the_results": {"notes": ["Within 1.5 eV of the Fermi level the density of states, per eV and atom and averaged over about 0.1 eV, is highest (0.70) at −0.90 eV. Within 1.5 eV of the Fermi level it is lowest (0.15) at +1.05 eV."]}, "run_times": {"this_property": ["Our DFT code, r²SCAN single point with density of states (10 atoms, 256 k-points, 1,575-point k-mesh for the density of states): 20 s on 16 vCPUs (AMD EPYC)."]}}